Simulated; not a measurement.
{"material": "P2₁/c La₂SiO₅(010) on F-43m BP(110)", "family": "junctions of semiconductors and insulators", "design": {"substrate": "BP", "film": "La2SiO5", "fit": 1}, "method": "One abrupt interface between two stoichiometric slabs in vacuum, at 0 K, with the film strained to the substrate. Indices are on the axes of each space group's standard setting. Each crystal was relaxed beforehand in r²SCAN+rVV10 in VASP. The learned potential PET-MAD ranked its faces and endings, and with D3 chose the arrangement, and but for magnetic metals and some other magnets set the film's thinning and inner displacements and each slab's far face, which DFT holds as they are. r²SCAN+rVV10 in our DFT code (PAW, 480 eV, dipole correction) relaxed up to 6 Å on each side of the interface, and the same atoms of each slab alone, for up to three pairs of endings. The values are those of the pair with the highest work of separation less the cost of its two cuts, which is the potential's less what the bare slabs gain in DFT. Band edges are those of the unstrained bulk crystals in HSE06, plus any spin–orbit shift from r²SCAN in VASP, lined up by the atoms' potentials in each slab's middle, and followed to the interface along any field there.", "check_against_measurements": {"summary": "The valence offsets were compared with published measurements on 103 pairs, whatever face was measured, and the conduction offsets on 40, many of them derived from measured gaps. They were 0.91 and 0.93 eV off (root mean square). Half of the valence offsets were within 0.38 eV, but 19 missed by over 1 eV, and the worst by 3.9 eV. Sorted afterwards, those with a face that is said to be made neutral by a partly filled plane, or with a warning of a field, did no better than predicting no change, and those with a gap of over 6 eV were about 1.2 eV off. The work and the dipole are unchecked. About a fifth of the library was added after this comparison: most of its magnets, ordered alloys and semimetals, every crystal of over 24 atoms, and those with Pr, Nd or a noble gas.", "properties": {"valence offset": {"bar": "missed, with a mean error in a change of 0.92 eV, against a bar of 0.35 and 1.76 for predicting no change", "least_change_taken_as_resolved": "0.95 eV"}, "conduction offset": {"bar": "missed, with a mean error in a change of 0.70 eV, against a bar of 0.35 and 1.42 for predicting no change", "least_change_taken_as_resolved": "0.95 eV"}}}, "known_limit": "Our DFT code often warns that a k-mesh, which is shifted off Γ, lacks the crystal's symmetry. For 107 bulk crystals with that warning, the HSE06 gaps were within 0.1 eV of VASP's. Its effect on the slabs is untested.", "warnings": ["Only those faces of La₂SiO₅ that have small cells were tried, so it may have one of lower energy.", "Nothing tests how far the two crystals would react in time, or whether this interface could be grown. Other faces, endings or oxygen contents can give very different values."], "caution": "Some of these results are doubtful; see the notes after them.", "substrate": {"formula": "BP", "space_group": "F-43m", "lattice_lengths_A": [4.527, 4.527, 4.527], "face": "(110)", "cells_in_the_ending": 1, "outer_planes_before_relaxing": "BP, BP at 1.6 Å", "on_the_relaxed_bare_face": "each element's outermost atom lies at a depth of 0.0 Å for P and 0.5 Å for B", "hse06_gap_eV": 1.95, "r2scan_rvv10_gap_without_spin_orbit_coupling_eV": 1.38, "spin_orbit_coupling_included": false, "bare_ionisation_energy_eV": 6.09, "bare_electron_affinity_eV": 4.14}, "film": {"formula": "La2SiO5", "space_group": "P2_1/c", "lattice_lengths_A": [9.279, 7.502, 7.012], "face": "(010)", "cells_in_the_ending": 1, "outer_planes_before_relaxing": "O, La₂O₂ at 0.8 Å, SiO at 1.3 Å, O at 1.6 Å", "on_the_relaxed_bare_face": "each element's outermost atom lies at a depth of 0.0 Å for O, 0.8 Å for La and 1.2 Å for Si", "note": "The lattice lengths are the unstrained crystal's, and the bare levels the strained film's.", "hse06_gap_eV": 6.24, "r2scan_rvv10_gap_without_spin_orbit_coupling_eV": 5.07, "spin_orbit_coupling_included": true, "bare_ionisation_energy_eV": 6.6, "bare_electron_affinity_eV": 0.36}, "fit": "2 cells of La₂SiO₅(010) on 8 of BP(110), with [100] along [001], in 115.9 Å² and 384 atoms; the film is strained by −2.2% and −3.9% in the plane and +5.2% along its normal", "values": {"valence_offset_eV": -2.29, "conduction_offset_eV": 2.0, "work_of_separation_J_per_m2": 0.7, "shortest_distance_across_A": 1.42, "interface_dipole_eV": -1.78, "alignment": "straddling (type I), with the lower conduction edge in BP and the higher valence edge in BP"}, "standard_errors": {}, "definitions": {"valence_offset_eV": "The film's valence edge less the substrate's.", "conduction_offset_eV": "The film's conduction edge less the substrate's.", "work_of_separation_J_per_m2": "The energy to part the interface into two relaxed slabs, with the film still strained.", "shortest_distance_across_A": "The shortest distance between an atom of the substrate and one of the film.", "interface_dipole_eV": "How far joining raises the film's levels against the substrate's, from where a common vacuum level puts them."}, "search": ["the learned potential PET-MAD, with D3's dispersion, relaxed 32 placings, and has a work of separation of 0.86 J/m² for this one", "BP ends, before relaxing and in one cell of its face, in BP, BP at 1.6 Å", "La₂SiO₅ ends, before relaxing and in one cell of its face, in O, La₂O₂ at 0.8 Å, SiO at 1.3 Å, O at 1.6 Å"], "other_endings": [], "bonding": "shortest distance across 1.42 Å (O–B, the film's atom first); contacts within 1.17 times their covalent radii and 0.7 Å of both atoms' shortest: O–B 0.9 per nm² at 1.42 Å, O–P 0.9 per nm² at 1.64 Å, La–P 5.2 per nm² at 3.01–3.51 Å, La–B 2.6 per nm² at 3.15–3.38 Å", "structure": {"cell_A": [[0.0, 9.054, 0.0], [-12.804, -4.527, 0.0], [0.0, 0.0, 56.0]], "symbols": "B P B P B P B P B P B P B P B P B P B P B P B P B P B P B P B P B P B P B P B P B P B P B P B P B P B P B P B P B P B P B P B P B P B P B P B P B P B P B P B P B P B P B P B P B P B P B P B P B P B P B P B P B P B P B P B P B P B P B P B P B P B P B P B P B P B P B P B P B P B P B P B P B P B P B P B P B P B P B P B P B P B P B P B P B P B P B P B P B P B P B P B P B P B P B P B P B P B P B P B P B P B P B P B P B P B P B P B P B P B P B P B P O La O O La Si O O O O Si La O O La O O La O O La Si O O O O Si La O O La O O La O O La Si O O O O Si La O O La O O La O O La Si O O O O Si La O O La O O La O O La Si O O O O Si La O O La O O La O O La Si O O O O Si La O O La O O La O O La Si O O O O Si La O O La O O La O O La Si O O O O Si La O O La O O La O O La Si O O O O Si La O O La O O La O O La Si O O O O Si La O O La O", "substrate_atoms": 224, "positions_from_the_learned_potential_A": [[-8.0, 2.03, 7.33], [-9.6, 1.09, 6.86], [-9.6, 0.0, 8.58], [-8.0, 3.43, 8.6], [-8.0, 2.26, 10.21], [-9.6, 1.13, 10.2], [-9.6, 0.0, 11.81], [-8.0, 3.4, 11.81], [-8.0, 2.26, 13.41], [-9.6, 1.13, 13.41], [-9.6, 0.0, 15.01], [-8.0, 3.4, 15.01], [-8.0, 2.26, 16.61], [-9.6, 1.13, 16.61], [-9.6, 0.0, 18.21], [-8.0, 3.4, 18.21], [-8.0, 2.26, 19.81], [-9.6, 1.13, 19.81], [-9.6, 0.0, 21.41], [-8.0, 3.4, 21.41], [-8.0, 2.26, 23.01], [-9.61, 1.14, 23.0], [-9.61, 0.01, 24.59], [-8.01, 3.4, 24.6], [-8.0, 2.29, 26.22], [-9.6, 1.18, 26.21], [-9.63, -0.19, 27.48], [-7.96, 3.4, 27.97], [-8.0, -2.5, 7.33], [-9.6, 5.61, 6.86], [-9.6, 4.53, 8.58], [-8.0, -1.1, 8.6], [-8.0, -2.26, 10.21], [-9.6, 5.66, 10.2], [-9.6, 4.53, 11.81], [-8.0, -1.13, 11.81], [-8.0, -2.26, 13.41], [-9.6, -3.4, 13.41], [-9.6, 4.53, 15.01], [-8.0, -1.13, 15.01], [-8.0, -2.26, 16.61], [-9.6, -3.4, 16.61], [-9.6, 4.53, 18.21], [-8.0, -1.13, 18.21], [-8.0, -2.26, 19.81], [-9.6, -3.4, 19.81], [-9.6, 4.53, 21.41], [-8.0, -1.13, 21.41], [-8.0, -2.26, 23.0], [-9.61, -3.39, 22.99], [-9.6, 4.53, 24.58], [-8.01, -1.12, 24.59], [-8.0, -2.26, 26.17], [-9.6, -3.37, 26.19], [-9.52, 4.36, 27.51], [-8.04, -1.14, 27.83], [-4.8, 2.03, 7.33], [-6.4, 1.09, 6.86], [-6.4, 0.0, 8.58], [-4.8, 3.43, 8.6], [-4.8, 2.26, 10.21], [-6.4, 1.13, 10.2], [-6.4, 0.0, 11.81], [-4.8, 3.4, 11.81], [-4.8, 2.26, 13.41], [-6.4, 1.13, 13.41], [-6.4, 0.0, 15.01], [-4.8, 3.4, 15.01], [-4.8, 2.26, 16.61], [-6.4, 1.13, 16.61], [-6.4, 0.0, 18.21], [-4.8, 3.4, 18.21], [-4.8, 2.26, 19.81], [-6.4, 1.13, 19.81], [-6.4, 0.0, 21.41], [-4.8, 3.4, 21.41], [-4.79, 2.26, 23.01], [-6.4, 1.14, 23.0], [-6.4, -0.0, 24.58], [-4.79, 3.38, 24.61], [-4.78, 2.23, 26.2], [-6.4, 1.17, 26.19], [-6.42, -0.22, 27.44], [-4.82, 3.39, 27.84], [-4.8, 6.56, 7.33], [-6.4, 5.61, 6.86], [-6.4, 4.53, 8.58], [-4.8, -1.1, 8.6], [-4.8, 6.79, 10.21], [-6.4, 5.66, 10.2], [-6.4, 4.53, 11.81], [-4.8, -1.13, 11.81], [-4.8, 6.79, 13.41], [-6.4, 5.66, 13.41], [-6.4, 4.53, 15.01], [-4.8, -1.13, 15.01], [-4.8, 6.79, 16.61], [-6.4, 5.66, 16.61], [-6.4, 4.53, 18.21], [-4.8, -1.13, 18.21], [-4.8, 6.79, 19.81], [-6.4, 5.66, 19.81], [-6.4, 4.53, 21.41], [-4.8, -1.13, 21.41], [-4.8, 6.79, 23.01], [-6.4, 5.66, 23.0], [-6.4, 4.51, 24.57], [-4.8, -1.13, 24.61], [-4.81, 6.78, 26.19], [-6.41, 5.7, 26.15], [-6.4, 4.35, 27.44], [-4.88, -1.21, 27.85], [-1.6, 2.03, 7.33], [-3.2, 1.09, 6.86], [-3.2, 0.0, 8.58], [-1.6, 3.43, 8.6], [-1.6, 2.26, 10.21], [-3.2, 1.13, 10.2], [-3.2, 0.0, 11.81], [-1.6, 3.4, 11.81], [-1.6, 2.26, 13.41], [-3.2, 1.13, 13.41], [-3.2, 0.0, 15.01], [-1.6, 3.4, 15.01], [-1.6, 2.26, 16.61], [-3.2, 1.13, 16.61], [-3.2, 0.0, 18.21], [-1.6, 3.4, 18.21], [-1.6, 2.26, 19.81], [-3.2, 1.13, 19.81], [-3.2, 0.0, 21.41], [-1.6, 3.4, 21.41], [-1.6, 2.26, 23.01], [-3.2, 1.13, 23.03], [-3.2, 0.0, 24.66], [-1.6, 3.38, 24.62], [-1.62, 2.23, 26.22], [-3.21, 1.09, 26.33], [-3.27, -0.05, 28.05], [-1.59, 3.35, 27.93], [-1.6, 6.56, 7.33], [-3.2, 5.61, 6.86], [-3.2, 4.53, 8.58], [-1.6, 7.95, 8.6], [-1.6, 6.79, 10.21], [-3.2, 5.66, 10.2], [-3.2, 4.53, 11.81], [-1.6, 7.92, 11.81], [-1.6, 6.79, 13.41], [-3.2, 5.66, 13.41], [-3.2, 4.53, 15.01], [-1.6, 7.92, 15.01], [-1.6, 6.79, 16.61], [-3.2, 5.66, 16.61], [-3.2, 4.53, 18.21], [-1.6, 7.92, 18.21], [-1.6, 6.79, 19.81], [-3.2, 5.66, 19.81], [-3.2, 4.53, 21.41], [-1.6, 7.92, 21.41], [-1.6, 6.8, 23.02], [-3.2, 5.66, 23.01], [-3.19, 4.52, 24.6], [-1.6, 7.93, 24.63], [-1.6, 6.82, 26.24], [-3.19, 5.7, 26.22], [-3.18, 4.31, 27.5], [-1.58, 7.85, 27.98], [-11.2, -2.5, 7.33], [-12.8, -3.44, 6.86], [-12.8, -4.52, 8.58], [-11.2, -1.1, 8.6], [-11.2, -2.26, 10.21], [-12.8, -3.4, 10.2], [0.0, 0.0, 11.81], [-11.2, -1.13, 11.81], [-11.2, -2.26, 13.41], [0.0, 1.13, 13.41], [0.0, 0.0, 15.01], [-11.2, -1.13, 15.01], [-11.2, -2.26, 16.61], [0.0, 1.13, 16.61], [0.0, 0.0, 18.21], [-11.2, -1.13, 18.21], [-11.2, -2.26, 19.81], [0.0, 1.13, 19.81], [0.0, 0.0, 21.41], [-11.2, -1.13, 21.41], [-11.21, -2.26, 23.0], [-0.0, 1.14, 23.01], [-0.01, 0.0, 24.6], [-11.21, -1.13, 24.6], [-11.21, -2.28, 26.2], [-0.0, 1.13, 26.24], [-0.02, 8.84, 27.59], [-11.22, -1.14, 27.87], [-11.2, 2.03, 7.33], [-12.8, 1.09, 6.86], [-12.8, 0.0, 8.58], [-11.2, 3.43, 8.6], [-11.2, 2.26, 10.21], [-12.8, 1.13, 10.2], [0.0, 4.53, 11.81], [-11.2, 3.4, 11.81], [-11.2, 2.26, 13.41], [0.0, 5.66, 13.41], [0.0, 4.53, 15.01], [-11.2, 3.4, 15.01], [-11.2, 2.26, 16.61], [0.0, 5.66, 16.61], [0.0, 4.53, 18.21], [-11.2, 3.4, 18.21], [-11.2, 2.26, 19.81], [0.0, 5.66, 19.81], [0.0, 4.53, 21.41], [-11.2, 3.4, 21.41], [-11.21, 2.26, 23.01], [-0.01, 5.66, 23.01], [-0.0, 4.52, 24.6], [-11.21, 3.41, 24.61], [-11.2, 2.28, 26.24], [-0.01, 5.71, 26.21], [-0.03, 4.3, 27.44], [-11.15, 3.47, 27.84], [-9.6, 0.33, 49.14], [-7.82, 1.55, 48.24], [-3.86, 4.61, 48.26], [-6.94, 3.67, 48.26], [-8.64, 5.21, 48.18], [-9.96, -0.63, 47.92], [-9.57, 3.04, 47.99], [-5.75, 0.74, 47.45], [-8.62, -0.5, 46.93], [-4.77, 6.54, 46.86], [-4.27, 0.94, 46.82], [-5.62, 4.24, 46.42], [-7.52, 5.81, 46.3], [-10.34, 4.74, 46.31], [-6.49, -1.05, 45.93], [-4.14, -0.04, 45.55], [-7.42, 1.16, 45.18], [-9.73, 0.1, 44.67], [-7.08, 3.65, 44.35], [-4.28, 4.7, 44.41], [-8.9, 5.32, 44.34], [-7.38, 2.13, 43.91], [-8.01, -1.43, 43.92], [-5.47, -1.53, 43.6], [-8.78, 1.93, 43.08], [-6.25, 1.82, 42.76], [-6.88, -1.71, 42.78], [-5.38, 4.1, 42.35], [-9.99, 4.76, 42.31], [-7.16, 5.81, 42.34], [-4.52, 0.28, 42.05], [-6.86, -0.73, 41.51], [-10.06, 0.4, 41.23], [-7.72, 1.42, 40.7], [-3.96, 4.67, 40.41], [-6.78, 3.63, 40.43], [-8.58, 5.23, 40.4], [-10.08, -0.58, 39.96], [-9.45, 2.95, 39.98], [-5.58, 0.8, 39.67], [-8.68, -0.4, 39.13], [-4.81, 6.51, 38.82], [-4.18, 0.98, 38.84], [-5.68, 4.22, 38.4], [-7.48, 5.83, 38.36], [-10.3, 4.78, 38.39], [-6.54, -1.01, 38.1], [-4.2, 0.0, 37.57], [-7.4, 1.13, 37.28], [-9.74, 0.12, 36.75], [-7.1, 3.65, 36.46], [-4.28, 4.7, 36.49], [-8.88, 5.35, 36.45], [-7.38, 2.11, 36.01], [-8.01, -1.42, 36.04], [-5.48, -1.53, 35.72], [-8.79, 1.95, 35.2], [-6.26, 1.8, 34.87], [-6.87, -1.7, 34.88], [-5.41, 4.13, 34.48], [-10.01, 4.72, 34.37], [-7.2, 5.84, 34.41], [-4.5, 0.29, 34.15], [-6.78, -0.71, 33.61], [-10.03, 0.44, 33.3], [-7.74, 1.38, 32.8], [-3.97, 4.71, 32.65], [-6.82, 3.54, 32.58], [-8.71, 5.19, 32.38], [-10.06, -0.47, 31.96], [-9.56, 2.84, 31.78], [-5.57, 0.77, 31.15], [-8.57, -0.37, 31.33], [-4.77, 6.41, 30.95], [-4.01, 1.11, 30.74], [-5.64, 4.14, 30.67], [-7.39, 5.65, 30.63], [-10.5, 4.88, 30.55], [-6.6, -1.32, 30.42], [-3.39, 0.57, 29.34], [-3.2, 7.12, 49.14], [-1.41, 8.34, 48.24], [-10.26, -2.18, 48.26], [-0.54, 1.41, 48.26], [-2.23, 2.94, 48.18], [-3.56, 6.16, 47.92], [-3.17, 0.78, 47.99], [-12.15, 3.0, 47.45], [-2.22, 6.29, 46.93], [-11.17, -0.25, 46.86], [-10.67, 3.21, 46.82], [-12.02, -2.55, 46.42], [-1.12, 3.54, 46.3], [-3.93, 2.47, 46.31], [-0.09, 5.74, 45.93], [-10.54, 2.22, 45.55], [-1.02, 7.95, 45.18], [-3.33, 6.89, 44.67], [-0.67, 1.39, 44.35], [-10.68, -2.09, 44.41], [-2.5, 3.06, 44.34], [-0.98, -0.14, 43.91], [-1.61, 5.36, 43.92], [-11.87, 0.73, 43.6], [-2.38, -0.33, 43.08], [-12.65, 4.08, 42.76], [-0.48, 5.08, 42.78], [-11.78, -2.69, 42.35], [-3.58, 2.49, 42.31], [-0.76, 3.54, 42.34], [-10.92, 2.55, 42.05], [-0.45, 6.06, 41.51], [-3.65, 7.19, 41.23], [-1.32, 8.21, 40.7], [-10.36, -2.12, 40.41], [-0.38, 1.36, 40.43], [-2.18, 2.97, 40.4], [-3.68, 6.21, 39.96], [-3.05, 0.69, 39.98], [-11.98, 3.06, 39.67], [-2.28, 6.39, 39.13], [-11.21, -0.28, 38.82], [-10.58, 3.24, 38.84], [-12.08, -2.57, 38.4], [-1.07, 3.57, 38.36], [-3.9, 2.52, 38.39], [-0.14, 5.78, 38.1], [-10.61, 2.27, 37.57], [-1.0, 7.92, 37.28], [-3.34, 6.91, 36.75], [-0.7, 1.38, 36.46], [-10.68, -2.09, 36.49], [-2.48, 3.09, 36.45], [-0.98, -0.16, 36.01], [-1.61, 5.37, 36.04], [-11.88, 0.73, 35.72], [-2.39, -0.31, 35.21], [-12.65, 4.07, 34.88], [-0.47, 5.08, 34.91], [-11.77, -2.67, 34.42], [-3.63, 2.46, 34.48], [-0.75, 3.54, 34.49], [-10.94, 2.52, 34.1], [-0.42, 6.08, 33.67], [-3.69, 7.22, 33.35], [-1.36, 8.2, 32.84], [-10.42, -2.02, 32.42], [-0.35, 1.31, 32.53], [-2.23, 2.96, 32.56], [-3.65, 6.22, 32.09], [-3.12, 0.62, 32.04], [-12.14, 2.97, 31.56], [-2.18, 6.4, 31.41], [-11.19, -0.1, 30.87], [-10.75, 3.33, 30.79], [-12.12, -2.4, 30.57], [-0.95, 3.68, 30.86], [-3.81, 2.71, 30.78], [-0.35, 5.67, 30.21], [-11.02, 2.61, 29.25]], "relaxed_positions_A": [[-8.0, 2.03, 7.33], [-9.6, 1.09, 6.86], [-9.6, 0.0, 8.58], [-8.0, 3.43, 8.6], [-8.0, 2.26, 10.21], [-9.6, 1.13, 10.2], [-9.6, 0.0, 11.81], [-8.0, 3.4, 11.81], [-8.0, 2.26, 13.41], [-9.6, 1.13, 13.41], [-9.6, 0.0, 15.01], [-8.0, 3.4, 15.01], [-8.0, 2.26, 16.61], [-9.6, 1.13, 16.61], [-9.6, 0.0, 18.21], [-8.0, 3.4, 18.21], [-8.0, 2.26, 19.81], [-9.6, 1.13, 19.81], [-9.6, 0.0, 21.41], [-8.0, 3.4, 21.41], [-8.01, 2.26, 23.01], [-9.61, 1.13, 23.01], [-9.62, 0.0, 24.61], [-8.0, 3.39, 24.62], [-8.0, 2.29, 26.24], [-9.61, 1.18, 26.23], [-9.64, -0.23, 27.45], [-7.95, 3.37, 28.01], [-8.0, -2.5, 7.33], [-9.6, 5.61, 6.86], [-9.6, 4.53, 8.58], [-8.0, -1.1, 8.6], [-8.0, -2.26, 10.21], [-9.6, 5.66, 10.2], [-9.6, 4.53, 11.81], [-8.0, -1.13, 11.81], [-8.0, -2.26, 13.41], [-9.6, -3.4, 13.41], [-9.6, 4.53, 15.01], [-8.0, -1.13, 15.01], [-8.0, -2.26, 16.61], [-9.6, -3.4, 16.61], [-9.6, 4.53, 18.21], [-8.0, -1.13, 18.21], [-8.0, -2.26, 19.81], [-9.6, -3.4, 19.81], [-9.6, 4.53, 21.41], [-8.0, -1.13, 21.41], [-8.01, -2.26, 23.0], [-9.61, -3.39, 23.0], [-9.6, 4.52, 24.58], [-8.01, -1.13, 24.6], [-8.0, -2.28, 26.17], [-9.59, -3.4, 26.19], [-9.51, 4.33, 27.54], [-8.05, -1.17, 27.83], [-4.8, 2.03, 7.33], [-6.4, 1.09, 6.86], [-6.4, 0.0, 8.58], [-4.8, 3.43, 8.6], [-4.8, 2.26, 10.21], [-6.4, 1.13, 10.2], [-6.4, 0.0, 11.81], [-4.8, 3.4, 11.81], [-4.8, 2.26, 13.41], [-6.4, 1.13, 13.41], [-6.4, 0.0, 15.01], [-4.8, 3.4, 15.01], [-4.8, 2.26, 16.61], [-6.4, 1.13, 16.61], [-6.4, 0.0, 18.21], [-4.8, 3.4, 18.21], [-4.8, 2.26, 19.81], [-6.4, 1.13, 19.81], [-6.4, 0.0, 21.41], [-4.8, 3.4, 21.41], [-4.8, 2.26, 23.01], [-6.4, 1.14, 23.0], [-6.41, -0.01, 24.59], [-4.79, 3.38, 24.62], [-4.78, 2.22, 26.21], [-6.41, 1.16, 26.2], [-6.43, -0.27, 27.41], [-4.8, 3.38, 27.85], [-4.8, 6.56, 7.33], [-6.4, 5.61, 6.86], [-6.4, 4.53, 8.58], [-4.8, -1.1, 8.6], [-4.8, 6.79, 10.21], [-6.4, 5.66, 10.2], [-6.4, 4.53, 11.81], [-4.8, -1.13, 11.81], [-4.8, 6.79, 13.41], [-6.4, 5.66, 13.41], [-6.4, 4.53, 15.01], [-4.8, -1.13, 15.01], [-4.8, 6.79, 16.61], [-6.4, 5.66, 16.61], [-6.4, 4.53, 18.21], [-4.8, -1.13, 18.21], [-4.8, 6.79, 19.81], [-6.4, 5.66, 19.81], [-6.4, 4.53, 21.41], [-4.8, -1.13, 21.41], [-4.8, 6.79, 23.01], [-6.4, 5.66, 23.0], [-6.4, 4.51, 24.58], [-4.8, -1.13, 24.61], [-4.82, 6.77, 26.18], [-6.41, 5.68, 26.16], [-6.4, 4.31, 27.43], [-4.88, -1.28, 27.87], [-1.6, 2.03, 7.33], [-3.2, 1.09, 6.86], [-3.2, 0.0, 8.58], [-1.6, 3.43, 8.6], [-1.6, 2.26, 10.21], [-3.2, 1.13, 10.2], [-3.2, 0.0, 11.81], [-1.6, 3.4, 11.81], [-1.6, 2.26, 13.41], [-3.2, 1.13, 13.41], [-3.2, 0.0, 15.01], [-1.6, 3.4, 15.01], [-1.6, 2.26, 16.61], [-3.2, 1.13, 16.61], [-3.2, 0.0, 18.21], [-1.6, 3.4, 18.21], [-1.6, 2.26, 19.81], [-3.2, 1.13, 19.81], [-3.2, 0.0, 21.41], [-1.6, 3.4, 21.41], [-1.6, 2.27, 23.02], [-3.2, 1.13, 23.04], [-3.21, 0.0, 24.67], [-1.6, 3.37, 24.64], [-1.62, 2.2, 26.24], [-3.21, 1.07, 26.36], [-3.29, -0.09, 28.1], [-1.61, 3.34, 27.92], [-1.6, 6.56, 7.33], [-3.2, 5.61, 6.86], [-3.2, 4.53, 8.58], [-1.6, 7.95, 8.6], [-1.6, 6.79, 10.21], [-3.2, 5.66, 10.2], [-3.2, 4.53, 11.81], [-1.6, 7.92, 11.81], [-1.6, 6.79, 13.41], [-3.2, 5.66, 13.41], [-3.2, 4.53, 15.01], [-1.6, 7.92, 15.01], [-1.6, 6.79, 16.61], [-3.2, 5.66, 16.61], [-3.2, 4.53, 18.21], [-1.6, 7.92, 18.21], [-1.6, 6.79, 19.81], [-3.2, 5.66, 19.81], [-3.2, 4.53, 21.41], [-1.6, 7.92, 21.41], [-1.6, 6.8, 23.02], [-3.2, 5.66, 23.02], [-3.19, 4.51, 24.62], [-1.61, 7.93, 24.64], [-1.61, 6.83, 26.26], [-3.19, 5.69, 26.22], [-3.19, 4.3, 27.48], [-1.6, 7.8, 28.02], [-11.2, -2.5, 7.33], [-12.8, -3.44, 6.86], [-12.8, -4.52, 8.58], [-11.2, -1.1, 8.6], [-11.2, -2.26, 10.21], [-12.8, -3.4, 10.2], [0.0, 0.0, 11.81], [-11.2, -1.13, 11.81], [-11.2, -2.26, 13.41], [0.0, 1.13, 13.41], [0.0, 0.0, 15.01], [-11.2, -1.13, 15.01], [-11.2, -2.26, 16.61], [0.0, 1.13, 16.61], [0.0, 0.0, 18.21], [-11.2, -1.13, 18.21], [-11.2, -2.26, 19.81], [0.0, 1.13, 19.81], [0.0, 0.0, 21.41], [-11.2, -1.13, 21.41], [-11.21, -2.26, 23.01], [-0.0, 1.13, 23.01], [-0.01, -0.0, 24.6], [-11.21, -1.14, 24.62], [-11.21, -2.31, 26.2], [-0.0, 1.09, 26.25], [-0.03, 8.86, 27.68], [-11.23, -1.17, 27.86], [-11.2, 2.03, 7.33], [-12.8, 1.09, 6.86], [-12.8, 0.0, 8.58], [-11.2, 3.43, 8.6], [-11.2, 2.26, 10.21], [-12.8, 1.13, 10.2], [0.0, 4.53, 11.81], [-11.2, 3.4, 11.81], [-11.2, 2.26, 13.41], [0.0, 5.66, 13.41], [0.0, 4.53, 15.01], [-11.2, 3.4, 15.01], [-11.2, 2.26, 16.61], [0.0, 5.66, 16.61], [0.0, 4.53, 18.21], [-11.2, 3.4, 18.21], [-11.2, 2.26, 19.81], [0.0, 5.66, 19.81], [0.0, 4.53, 21.41], [-11.2, 3.4, 21.41], [-11.21, 2.26, 23.02], [-0.01, 5.66, 23.01], [-0.0, 4.52, 24.61], [-11.21, 3.41, 24.63], [-11.21, 2.3, 26.26], [-0.02, 5.71, 26.22], [-0.04, 4.28, 27.44], [-11.15, 3.48, 27.9], [-9.56, 0.32, 49.17], [-7.77, 1.54, 48.28], [-3.82, 4.61, 48.3], [-6.9, 3.67, 48.3], [-8.59, 5.2, 48.21], [-9.92, -0.63, 47.95], [-9.53, 3.04, 48.02], [-5.71, 0.73, 47.48], [-8.58, -0.51, 46.96], [-4.73, 6.53, 46.89], [-4.23, 0.94, 46.85], [-5.58, 4.23, 46.46], [-7.48, 5.8, 46.33], [-10.29, 4.73, 46.35], [-6.45, -1.06, 45.96], [-4.1, -0.05, 45.58], [-7.38, 1.15, 45.21], [-9.69, 0.09, 44.71], [-7.04, 3.65, 44.39], [-4.23, 4.69, 44.44], [-8.86, 5.31, 44.38], [-7.34, 2.12, 43.94], [-7.97, -1.43, 43.96], [-5.43, -1.54, 43.63], [-8.74, 1.93, 43.11], [-6.21, 1.81, 42.79], [-6.84, -1.71, 42.82], [-5.34, 4.1, 42.39], [-9.94, 4.75, 42.35], [-7.12, 5.8, 42.37], [-4.48, 0.28, 42.08], [-6.81, -0.74, 41.55], [-10.01, 0.39, 41.27], [-7.68, 1.41, 40.73], [-3.92, 4.67, 40.44], [-6.74, 3.62, 40.47], [-8.54, 5.23, 40.43], [-10.04, -0.58, 40.0], [-9.41, 2.94, 40.02], [-5.54, 0.79, 39.7], [-8.64, -0.41, 39.16], [-4.77, 6.5, 38.85], [-4.14, 0.97, 38.87], [-5.64, 4.21, 38.44], [-7.43, 5.82, 38.4], [-10.26, 4.77, 38.43], [-6.5, -1.02, 38.14], [-4.16, -0.0, 37.6], [-7.36, 1.13, 37.32], [-9.7, 0.11, 36.78], [-7.06, 3.64, 36.5], [-4.23, 4.69, 36.52], [-8.84, 5.35, 36.48], [-7.34, 2.1, 36.05], [-7.97, -1.42, 36.07], [-5.44, -1.54, 35.76], [-8.75, 1.95, 35.22], [-6.23, 1.8, 34.89], [-6.84, -1.71, 34.91], [-5.38, 4.12, 34.53], [-9.97, 4.71, 34.4], [-7.17, 5.83, 34.42], [-4.46, 0.27, 34.21], [-6.73, -0.71, 33.64], [-9.99, 0.41, 33.37], [-7.71, 1.38, 32.84], [-3.94, 4.7, 32.67], [-6.79, 3.54, 32.57], [-8.67, 5.15, 32.41], [-10.04, -0.49, 32.02], [-9.55, 2.81, 31.82], [-5.58, 0.78, 31.2], [-8.55, -0.36, 31.36], [-4.77, 6.48, 31.08], [-4.02, 1.1, 30.78], [-5.57, 4.19, 30.71], [-7.36, 5.67, 30.66], [-10.46, 4.84, 30.53], [-6.6, -1.3, 30.46], [-3.45, 0.53, 29.37], [-3.16, 7.12, 49.17], [-1.37, 8.33, 48.28], [-10.22, -2.18, 48.3], [-0.5, 1.4, 48.3], [-2.19, 2.94, 48.21], [-3.52, 6.16, 47.95], [-3.13, 0.77, 48.02], [-12.11, 3.0, 47.48], [-2.18, 6.29, 46.96], [-11.13, -0.26, 46.89], [-10.63, 3.2, 46.85], [-11.98, -2.56, 46.46], [-1.08, 3.54, 46.33], [-3.89, 2.47, 46.35], [-0.05, 5.73, 45.96], [-10.5, 2.21, 45.58], [-0.98, 7.94, 45.21], [-3.28, 6.88, 44.71], [-0.63, 1.38, 44.39], [-10.64, -2.1, 44.44], [-2.46, 3.05, 44.38], [-0.94, -0.14, 43.94], [-1.56, 5.36, 43.96], [-11.83, 0.72, 43.63], [-2.34, -0.34, 43.11], [-12.61, 4.07, 42.79], [-0.43, 5.08, 42.82], [-11.74, -2.69, 42.39], [-3.54, 2.49, 42.35], [-0.72, 3.54, 42.37], [-10.88, 2.54, 42.08], [-0.41, 6.05, 41.55], [-3.61, 7.18, 41.27], [-1.28, 8.2, 40.73], [-10.32, -2.12, 40.44], [-0.34, 1.35, 40.47], [-2.14, 2.96, 40.43], [-3.63, 6.21, 40.0], [-3.01, 0.68, 40.02], [-11.94, 3.06, 39.7], [-2.24, 6.38, 39.16], [-11.17, -0.29, 38.85], [-10.54, 3.23, 38.87], [-12.04, -2.58, 38.44], [-1.03, 3.56, 38.4], [-3.86, 2.51, 38.43], [-0.1, 5.77, 38.14], [-10.56, 2.26, 37.6], [-0.96, 7.92, 37.32], [-3.3, 6.9, 36.78], [-0.66, 1.38, 36.5], [-10.64, -2.1, 36.52], [-2.44, 3.08, 36.48], [-0.94, -0.16, 36.05], [-1.57, 5.37, 36.07], [-11.84, 0.73, 35.76], [-2.35, -0.3, 35.24], [-12.62, 4.07, 34.9], [-0.43, 5.07, 34.94], [-11.74, -2.68, 34.47], [-3.59, 2.46, 34.51], [-0.72, 3.53, 34.5], [-10.9, 2.5, 34.15], [-0.37, 6.07, 33.69], [-3.6, 7.19, 33.47], [-1.32, 8.19, 32.89], [-10.37, -2.04, 32.46], [-0.32, 1.31, 32.55], [-2.21, 2.94, 32.58], [-3.62, 6.23, 32.17], [-3.12, 0.59, 32.07], [-12.13, 2.97, 31.56], [-2.17, 6.39, 31.46], [-11.17, -0.11, 30.93], [-10.73, 3.3, 30.81], [-12.05, -2.43, 30.63], [-0.93, 3.61, 30.84], [-3.81, 2.69, 30.79], [-0.34, 5.63, 30.27], [-10.99, 2.57, 29.26]], "largest_force_eV_per_A": 0.063}, "notes_on_the_results": {"warnings": ["The joined cell has next to no gap in r²SCAN, so the offsets depend on how the states there are filled."]}, "run_times": ["structure search with the learned potential PET-MAD and D3 (384 atoms): 1,413 s on 16 vCPUs (AMD EPYC).", "r²SCAN+rVV10 potentials and edges of a bulk crystal in our DFT code, 2 runs (2 to 32 atoms): 6 to 19 s each on 16 vCPUs (Intel Xeon).", "HSE06 band edges of a bulk crystal in our DFT code (2 atoms): 7 s on 16 vCPUs (Intel Xeon).", "HSE06 band edges of a bulk crystal in our DFT code (32 atoms): 12 s on 60 vCPUs (AMD EPYC).", "r²SCAN+rVV10 relaxation of a slab in our DFT code, 3 runs (160 to 384 atoms): 214 to 1,775 s each on 16 vCPUs (AMD EPYC, Intel Xeon).", "r²SCAN+rVV10 single point of a slab in our DFT code (384 atoms): 513 s on 60 vCPUs (Intel Xeon).", "r²SCAN+rVV10 single point of a slab in our DFT code, 2 runs (160 to 224 atoms): 88 to 127 s each on 16 vCPUs (AMD EPYC)."]}